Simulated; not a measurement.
{"formula": "ZrZnGa", "space_group": "Pnma", "property": "plasma frequency and Fermi velocity", "method": {"name": "r²SCAN", "program": "The DFT code and BoltzTraP2 26.3.1", "known_error": "In our tests on 28 metals, its plasma frequencies missed the measured ones by 13% in the median and were mostly too high, most of all in the magnets Fe and FeSn, at 1.7 and 2.6 times the measured."}, "notes": ["BoltzTraP2 interpolated the bands from 440 irreducible k-points. The sums over the Fermi surface are at 300 K, without spin–orbit coupling. The plasma frequency is Drude's, unscreened. All electrons are taken to have one mean free path λ, which isn't calculated. Correlations that make electrons heavier are left out."], "values": {"plasma_frequency_eV": 3.49, "rms_fermi_velocity_1e5_m_per_s": 5.02, "resistivity_times_mean_free_path_1e-16_ohm_m2": 21.1, "lowest_plasma_frequency_eV": 2.6, "highest_plasma_frequency_eV": 4.59, "resistivity_times_mean_free_path_along_best_axis_1e-16_ohm_m2": 13.2, "resistivity_times_mean_free_path_along_worst_axis_1e-16_ohm_m2": 32.2}, "structure": {"cell": {"a": 6.562, "b": 4.195, "c": 7.421}, "sites": [["Zr", "4c", 0.0021, 0.25, 0.2187], ["Zn", "4c", 0.2104, 0.25, 0.5835], ["Ga", "4c", 0.2739, 0.25, 0.9126]], "relaxed_in": "r²SCAN", "starting_structure": "a guess, made by putting other elements into another crystal's structure, and relaxing or resizing it with learned potentials"}, "ground_state": {"method": "r²SCAN", "program": "dft", "energy_above_hull_meV_per_atom": 0, "magnetic_order": "none"}, "notes_on_the_results": {"notes": ["The plasma frequency is 4.59 eV along a, 2.96 along c and 2.60 along b, with a root mean square of 3.49. On their own k-mesh, these sums have 0.32 states per eV and atom at the Fermi level.", "The resistivity times λ is 13.2 × 10⁻¹⁶ Ω m² along a, 27.9 along c and 32.2 along b, with a harmonic mean of 21.1."]}, "run_times": {"this_property": ["r²SCAN single point with band energies, 5 runs (12 atoms, 224 k-points): from 8 s (bands at 75 k-points) to 32 s (bands at 440 k-points) on 16 vCPUs (Intel Xeon), summing to 93 s.", "BoltzTraP2, band interpolation and Boltzmann transport, 3 runs (12 atoms): from 4 s (5 bands, 75 irreducible k-points) to 4 s (7 bands, 440 irreducible k-points) on 4 vCPUs (AMD EPYC), summing to 12 s.", "Together these used 26 vCPU-minutes."]}}